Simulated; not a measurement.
{"formula": "ZrCo6Si4", "space_group": "P-6m2", "property": "plasma frequency and Fermi velocity", "method": {"name": "r²SCAN", "program": "The DFT code and BoltzTraP2 26.3.1", "known_error": "In our tests on 28 metals, its plasma frequencies missed the measured ones by 13% in the median and were mostly too high, most of all in the magnets Fe and FeSn, at 1.7 and 2.6 times the measured."}, "notes": ["BoltzTraP2 interpolated the bands from 440 irreducible k-points. The sums over the Fermi surface are at 300 K, without spin–orbit coupling. The plasma frequency is Drude's, unscreened. All electrons are taken to have one mean free path λ, which isn't calculated. Correlations that make electrons heavier are left out.", "These are the figures of the magnetic order that is given, and can change much with that order.", "The remaining notes are on the crystal's structure and ground state.", "r²SCAN can give a metal moments that are too large, or that the real one lacks, and can choose the wrong order."], "structure": {"cell": {"a": 6.477, "c": 3.554}, "sites": [["Zr", "1a", 0, 0, 0], ["Co", "3j", 0.534, 0.466, 0], ["Co", "3k", 0.2034, 0.7966, 0.5], ["Si", "1c", "1/3", "2/3", 0], ["Si", "3k", 0.8022, 0.1978, 0.5]], "relaxed_in": "r²SCAN", "starting_structure": "a guess, made by putting other elements into another crystal's structure, and relaxing or resizing it with learned potentials"}, "values": {"plasma_frequency_eV": 1.78, "rms_fermi_velocity_1e5_m_per_s": 1.78, "resistivity_times_mean_free_path_1e-16_ohm_m2": 30.2, "lowest_plasma_frequency_eV": 1.69, "highest_plasma_frequency_eV": 1.83, "resistivity_times_mean_free_path_along_best_axis_1e-16_ohm_m2": 27.9, "resistivity_times_mean_free_path_along_worst_axis_1e-16_ohm_m2": 36.2}, "ground_state": {"method": "r²SCAN", "program": "dft", "energy_above_hull_meV_per_atom": 0, "magnetic_order": "antiferromagnetic"}, "notes_on_the_results": {"notes": ["The plasma frequency is 1.83 eV in the ab plane and 1.69 along c, with a root mean square of 1.78. On their own k-mesh, these sums have 0.45 states per eV and atom at the Fermi level.", "The resistivity times λ is 27.9 × 10⁻¹⁶ Ω m² in the ab plane and 36.2 along c, with a harmonic mean of 30.2."]}, "run_times": {"this_property": ["r²SCAN single point with band energies, 8 runs (22 atoms, 448 k-points, spin-polarised): from 44 s (bands at 32 k-points) to 2.9 min (bands at 320 k-points) on 16 vCPUs (AMD EPYC), summing to 14 min.", "BoltzTraP2, band interpolation and Boltzmann transport, 4 runs (22 atoms, 16 bands): from 4 s (32 irreducible k-points) to 8 s (440 irreducible k-points) on 4 vCPUs (AMD EPYC), summing to 22 s.", "Together these used 3.8 vCPU-hours."]}}